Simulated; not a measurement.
{"formula": "Ge2S3", "space_group": "Pnma", "property": "orbital make-up of the electronic states", "method": {"name": "r²SCAN+rVV10, with Löwdin's projections of the states", "program": "our DFT code", "known_error": "In our tests on 61 crystals, our DFT code and VASP agreed within 0.05 eV on a centre and 1 point on a share nine times in ten, but another choice of orbitals often changes a share by 10 to 60% of itself, and typically moves a centre by 0.1 eV, or by 0.3 for an early metal's d and 0.7 for a metal's p."}, "notes": ["Our DFT code projects the states on free atoms' orbitals, made orthogonal by Löwdin's method, and our own script averages over energy, so counts and shares are approximate.", "A shell's centre is the mean energy of the middle 80% of its filled states, over all its element's atoms, and its marks are the means around their 10% and 90% points. Its count includes its share of the bonds, so a formally empty shell has one too.", "Energies are from the valence-band top, and states are counted down to −17 eV. A shell may have gaps between its marks, so its centre is a mean and needn't be a level. Weight in a distant band can pull a mark far out, and the centre too.", "The shares of the highest filled and the lowest empty state are means over any states that are degenerate with them. Those within 0.3 eV can differ, since a flatter band nearby can outweigh that state.", "The rest of the states lies in shells that aren't named, such as most elements' outer s, or in no orbital, as between the atoms."], "caution": "The crystal's structure or ground state is in some doubt; see the notes after the results.", "values": {"filled_shells": {"Ge 4s": {"electrons_per_atom": 1.5, "centre_eV": -7.9, "lower_mark_eV": -14.5, "upper_mark_eV": -1.5}, "Ge 4p": {"electrons_per_atom": 2.1, "centre_eV": null, "lower_mark_eV": null, "upper_mark_eV": -1.5}, "S 3p": {"electrons_per_atom": 4.4, "centre_eV": -3.19, "lower_mark_eV": -7.1, "upper_mark_eV": -1.2}}, "shares_within_0.3_eV_of_the_valence_band_top_percent": {"S 3p": 60, "Ge 4s": 21, "Ge 4p": 17, "the rest": 3}, "shares_within_0.3_eV_of_the_conduction_band_bottom_percent": {"S 3p": 52, "Ge 4s": 32, "Ge 4p": 8, "the rest": 8}, "shares_of_the_highest_filled_state_percent": {"S 3p": 63, "Ge 4s": 21, "Ge 4p": 14, "the rest": 2}, "shares_of_the_lowest_empty_state_percent": {"S 3p": 54, "Ge 4s": 33, "Ge 4p": 6, "the rest": 7}}, "structure": {"cell": {"a": 8.741, "b": 3.472, "c": 13.639}, "sites": [["Ge", "4c", 0.0546, 0.25, 0.1631], ["Ge", "4c", 0.1523, 0.25, 0.5518], ["S", "4c", 0.025, 0.25, 0.3962], ["S", "4c", 0.1759, 0.25, -0.0011], ["S", "4c", 0.2664, 0.25, 0.709]], "relaxed_in": "r²SCAN+rVV10", "starting_structure": "a guess, made by putting other elements into another crystal's structure, and relaxing or resizing it with learned potentials"}, "ground_state": {"method": "r²SCAN+rVV10", "program": "our DFT code", "energy_above_hull_meV_per_atom": 83, "magnetic_order": "none"}, "notes_on_the_results": {"notes": ["Part of Ge 4p lies far down, among the s bands, which pull its lower mark down to −13.9 eV, and can pull its centre too, which comes out at −5.69 eV, so neither is given as a value.", "The remaining notes are on the crystal's structure and ground state.", "At its size, the gap in r²SCAN+rVV10 is typically 20 to 40% too narrow, by our tests, and can be under half the real one."]}, "run_times": {"this_property": ["Our DFT code, r²SCAN+rVV10 single point with density of states (20 atoms, 108 k-points, 448-point k-mesh for the density of states): 31 s on 16 vCPUs (AMD EPYC)."]}}